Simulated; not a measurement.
{"series": "Ordered monolayers: R–PO(OH)₂ → RPO₃H* + ½ H₂; bare Ag(111); 2.78 molecules per nm²", "what_changes": "the tail", "about": "These values are gathered from the members' own records, and the series may have further members that aren't given here. A pair of members is compared in the methods that have both. The methods disagree on it if two put it in opposite orders, each by more than any stated margin, and it's otherwise too close to tell if one is within that margin. Signs are counted likewise. A percentage is null where the mean size is within the margin. Agreement between methods doesn't show that they're right.", "quantities": [{"quantity": "the energy of the equation, per molecule, in eV", "methods_and_checks": ["Plane-wave PAW DFT in VASP 6.6.1, at 0 K with no vibrations. rev-vdW-DF2 relaxed the structures, and r²SCAN+rVV10, optB88-vdW and BEEF-vdW are single points on those. These calculations missed our marks against measured monolayers, as their changes of work function are off by 69 to 87%, mostly too negative, and their energies are unchecked. A second, harder search of 55 random layers found a packing over 0.1 eV lower for 3 of them, by up to 0.3 eV (16%). It moved their changes of work function, which depend strongly on the packing, by about 0.14 eV (12%) on average, and by up to 1.6 eV."], "members": [{"member": "R = 1H,1H,2H,2H-perfluorohexyl", "rev-vdW-DF2": -1.44, "r²SCAN+rVV10": -1.8, "optB88-vdW": -1.82, "BEEF-vdW": -1.23}, {"member": "R = pentafluorophenyl", "rev-vdW-DF2": -1.35, "r²SCAN+rVV10": -1.68, "optB88-vdW": -1.65, "BEEF-vdW": -1.08}, {"member": "R = 1H,1H,2H,2H-perfluorodecyl", "rev-vdW-DF2": -1.69, "r²SCAN+rVV10": -2.15, "optB88-vdW": -2.32, "BEEF-vdW": -1.6}], "agreement": {"margin": 0.1, "all methods": {"on_each_member's_sign": {"agree": 3, "disagree": 0}, "on_each_pair's_order": {"agree": 2, "disagree": 0, "too_close_to_tell": 1}}, "r²SCAN+rVV10 against rev-vdW-DF2": {"on_each_member's_sign": {"agree": 3, "disagree": 0}, "on_each_pair's_order": {"agree": 2, "disagree": 0, "too_close_to_tell": 1}, "mean_difference": -0.383, "mean_absolute_difference_as_percent_of_the_mean_size": 25.7, "mean_absolute_difference_in_changes_between_members_as_percent_of_their_mean_size": 38.2}, "optB88-vdW against rev-vdW-DF2": {"on_each_member's_sign": {"agree": 3, "disagree": 0}, "on_each_pair's_order": {"agree": 2, "disagree": 0, "too_close_to_tell": 1}, "mean_difference": -0.437, "mean_absolute_difference_as_percent_of_the_mean_size": 29.2, "mean_absolute_difference_in_changes_between_members_as_percent_of_their_mean_size": 97.1}, "BEEF-vdW against rev-vdW-DF2": {"on_each_member's_sign": {"agree": 3, "disagree": 0}, "on_each_pair's_order": {"agree": 2, "disagree": 0, "too_close_to_tell": 1}, "mean_difference": 0.19, "mean_absolute_difference_as_percent_of_the_mean_size": 12.7, "mean_absolute_difference_in_changes_between_members_as_percent_of_their_mean_size": 52.9}}}, {"quantity": "the change of work function, in eV", "methods_and_checks": ["Plane-wave PAW DFT in VASP 6.6.1, at 0 K with no vibrations. rev-vdW-DF2 relaxed the structures, and r²SCAN+rVV10, optB88-vdW and BEEF-vdW are single points on those. These calculations missed our marks against measured monolayers, as their changes of work function are off by 69 to 87%, mostly too negative, and their energies are unchecked. A second, harder search of 55 random layers found a packing over 0.1 eV lower for 3 of them, by up to 0.3 eV (16%). It moved their changes of work function, which depend strongly on the packing, by about 0.14 eV (12%) on average, and by up to 1.6 eV."], "members": [{"member": "R = 1H,1H,2H,2H-perfluorohexyl", "rev-vdW-DF2": 1.05, "r²SCAN+rVV10": 1.09, "optB88-vdW": 1.07, "BEEF-vdW": 1.24}, {"member": "R = pentafluorophenyl", "rev-vdW-DF2": 0.72, "r²SCAN+rVV10": 0.72, "optB88-vdW": 0.76, "BEEF-vdW": 0.91}, {"member": "R = 1H,1H,2H,2H-perfluorodecyl", "rev-vdW-DF2": 0.92, "r²SCAN+rVV10": 0.95, "optB88-vdW": 0.95, "BEEF-vdW": 1.09}], "agreement": {"margin": 0.3, "all methods": {"on_each_member's_sign": {"agree": 3, "disagree": 0}, "on_each_pair's_order": {"agree": 1, "disagree": 0, "too_close_to_tell": 2}}, "r²SCAN+rVV10 against rev-vdW-DF2": {"on_each_member's_sign": {"agree": 3, "disagree": 0}, "on_each_pair's_order": {"agree": 1, "disagree": 0, "too_close_to_tell": 2}, "mean_difference": 0.0233, "mean_absolute_difference_as_percent_of_the_mean_size": 2.6, "mean_absolute_difference_in_changes_between_members_as_percent_of_their_mean_size": null}, "optB88-vdW against rev-vdW-DF2": {"on_each_member's_sign": {"agree": 3, "disagree": 0}, "on_each_pair's_order": {"agree": 1, "disagree": 0, "too_close_to_tell": 2}, "mean_difference": 0.03, "mean_absolute_difference_as_percent_of_the_mean_size": 3.3, "mean_absolute_difference_in_changes_between_members_as_percent_of_their_mean_size": null}, "BEEF-vdW against rev-vdW-DF2": {"on_each_member's_sign": {"agree": 3, "disagree": 0}, "on_each_pair's_order": {"agree": 1, "disagree": 0, "too_close_to_tell": 2}, "mean_difference": 0.183, "mean_absolute_difference_as_percent_of_the_mean_size": 20.4, "mean_absolute_difference_in_changes_between_members_as_percent_of_their_mean_size": null}}}]}